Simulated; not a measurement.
{"formula": "TlLuNb6Cl18", "space_group": "R3", "property": "orbital make-up of the electronic states", "method": {"name": "r²SCAN, with Löwdin's projections of the states", "program": "our DFT code", "known_error": "In our tests on 61 crystals, our DFT code and VASP agreed within 0.05 eV on a centre and 1 point on a share nine times in ten, but another choice of orbitals often changes a share by 10 to 60% of itself, and typically moves a centre by 0.1 eV, or by 0.3 for an early metal's d and 0.7 for a metal's p."}, "notes": ["Our DFT code projects the states on free atoms' orbitals, made orthogonal by Löwdin's method, and our own script averages over energy, so counts and shares are approximate.", "A shell's centre is the mean energy of the middle 80% of its filled states, over all its element's atoms, and its marks are the means around their 10% and 90% points. Its count includes its share of the bonds, so a formally empty shell has one too.", "Energies are from the valence-band top, and states are counted down to −12 eV, or −17 for Tl 6s, Tl 6p, Lu 5d, Nb 4d and Cl 3p. A shell may have gaps between its marks, so its centre is a mean and needn't be a level. Weight in a distant band can pull a mark far out, and the centre too.", "The shares of the highest filled and the lowest empty state are means over any states that are degenerate with them. Those within 0.3 eV can differ, since a flatter band nearby can outweigh that state.", "The rest of the states lies in shells that aren't named, such as most elements' outer s, or in no orbital, as between the atoms. Most metals' empty p shells aren't projected on, so their neighbours' counts and shares take in part of that weight.", "The d shell of Lu is wide enough to take in part of the neighbours' states, so its weight in the filled states can be too high.", "r²SCAN puts Lu's filled 4f levels too high, so their centre is too shallow.", "These states are calculated without spin–orbit coupling, which would split Lu 4f and Tl 6p.", "The remaining notes are on the crystal's structure and ground state.", "The gap of a halide in r²SCAN is typically 25 to 35% too narrow, by our tests."], "values": {"filled_shells": {"Tl 6s": {"electrons_per_atom": 2.0, "centre_eV": -5.33, "lower_mark_eV": -6.8, "upper_mark_eV": -3.4}, "Tl 6p": {"electrons_per_atom": 0.6, "centre_eV": null, "lower_mark_eV": null, "upper_mark_eV": -1.1}, "Lu 5d": {"electrons_per_atom": 1.7, "centre_eV": null, "lower_mark_eV": null, "upper_mark_eV": -3.2}, "Lu 4f": {"electrons_per_atom": 14.0, "centre_eV": -5.28, "lower_mark_eV": -5.4, "upper_mark_eV": -5.1}, "Nb 4d": {"electrons_per_atom": 3.8, "centre_eV": -3.2, "lower_mark_eV": -7.3, "upper_mark_eV": -1.0}, "Cl 3p": {"electrons_per_atom": 5.3, "centre_eV": -4.42, "lower_mark_eV": -6.1, "upper_mark_eV": -2.9}}, "shares_within_0.3_eV_of_the_valence_band_top_percent": {"Nb 4d": 61, "Cl 3p": 32, "Tl 6p": 3, "the rest": 4}, "shares_within_0.3_eV_of_the_conduction_band_bottom_percent": {"Nb 4d": 81, "Cl 3p": 15, "Tl 6p": 1, "the rest": 3}, "shares_of_the_highest_filled_state_percent": {"Nb 4d": 60, "Cl 3p": 35, "Tl 6s": 1, "the rest": 5}, "shares_of_the_lowest_empty_state_percent": {"Nb 4d": 78, "Cl 3p": 13, "Tl 6p": 5, "the rest": 4}}, "structure": {"cell": {"a": 9.345, "c": 25.452}, "sites": [["Tl", "3a", 0, 0, 0.0027], ["Lu", "3a", 0, 0, 0.2802], ["Nb", "9b", 0.043, 0.1976, 0.8281], ["Nb", "9b", 0.1797, 0.7108, 0.4015], ["Cl", "9b", 0.0232, 0.2383, 0.2227], ["Cl", "9b", 0.0514, 0.2334, 0.6712], ["Cl", "9b", 0.0522, 0.2514, 0.4488], ["Cl", "9b", 0.1197, 0.6944, 0.0069], ["Cl", "9b", 0.1343, 0.7181, 0.7806], ["Cl", "9b", 0.1513, 0.7174, 0.5586]], "relaxed_in": "r²SCAN", "starting_structure": "a guess, made by putting other elements into another crystal's structure, and relaxing or resizing it with learned potentials"}, "ground_state": {"method": "r²SCAN", "program": "our DFT code", "energy_above_hull_meV_per_atom": 0, "magnetic_order": "none"}, "notes_on_the_results": {"notes": ["Part of Tl 6p lies far down, among the s bands, which pull its lower mark down to −13.7 eV, and can pull its centre too, which comes out at −5.24 eV, so neither is given as a value.", "Part of Lu 5d lies far down, among the s bands, which pull its lower mark down to −16.0 eV, and can pull its centre too, which comes out at −6.21 eV, so neither is given as a value."]}, "run_times": {"this_property": ["Our DFT code, r²SCAN single point with density of states (26 atoms, 4×4×4 k-mesh, 8×8×8 k-mesh for the density of states): 3.7 min on 16 vCPUs (Intel Xeon)."]}}